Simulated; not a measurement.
{"property": "how strain changes a point defect's energies", "host": "rutile SnO2", "formula": "SnO2", "defect": "an interstitial O", "symbol": "O_i", "method": "Plane-wave PAW DFT, in a supercell of 120 sites with one k-point away from Γ, Gaussian smearing of 0.01 eV and no symmetry, at 0 K and without vibrations, dispersion or spin–orbit coupling. Each charge starts from its own lowest site, structure and spin, which a search of many sites, rebonded shapes and random moves had found in r²SCAN and HSE06, without strain. HSE06 relaxed the atoms to 0.005 eV/Å without strain, and to 0.01 at each strain of the series. DD-r²SCAN and r²SCAN each moved the atoms again, without strain. Each method has its own lattice and elastic constants, and its cutoff's middle is 510 eV in HSE06, 570 eV in DD-r²SCAN and 570 eV in r²SCAN. DD-r²SCAN is a dielectric-dependent global hybrid on r²SCAN, whose 24.3% of exact exchange is the inverse of r²SCAN's optical permittivity. G₀W₀ gives only the slope of the host's gap, on r²SCAN's orbitals and lattice and among 4×4×4 k-points, and warned that its gap or screening isn't converged. Each relaxed cell was searched for lower electronic states, with an open shell's net spin held. A strained one starts from the unstrained structure and magnetic order, so another form may come lower under strain. Dipoles come from the stress less the perfect supercell's, averaged over the defect's own symmetry. Charged formation energies have Kumagai and Oba's correction, with r²SCAN's static permittivity and its slope in the strain. Their dipoles take the band edge's own slope, in place of the program's estimated offset.", "known_error": "Against measurements, and as a share of their mean size, HSE06 missed the volumes of 12 dopants in Si, Ge, GaAs and diamond by 20% on average, the pressure shifts of 16 levels in Si, Ge, GaAs and InP by 19%, and the traceless dipoles of 6 defects in Si and diamond by 26%, with every clear sign right. Most of those levels' shifts are largely the band's own. No other host was checked, and so no oxide or nitride.", "definitions": "Strain and stress are positive in tension. The conventional cell's a lies along x and its b in the plane of x and y, and tensors are listed as xx, yy, zz, yz, xz and xy. The elastic dipole is minus the formation energy's slope in the strain, with the atoms' chemical potentials fixed. The relaxation volume is that energy's slope in the pressure, where 1 Å³ is 6.24 meV/GPa. It's the crystal's change of volume at a fixed number of sites. An atom's listed neighbours are only its nearest, and may leave out bonds that are over about a tenth longer. A charged defect's values depend on where its electrons go, and have the Fermi level tied to the valence band's top unless they name the conduction band. Where a strain splits either edge, dipoles and slopes take its mean, while the series takes the highest valence state and the lowest conduction one. Under biaxial strain the crystal is a film on the named plane with a free face, and under uniaxial stress a bar along the named direction with free sides, both by linear elasticity. Slopes are for the printed orientation under each equivalent plane or direction. The series takes at each sign the one that lowers the energy most, as if the defect could turn. Each charge is oriented and turned by itself, so the difference of two charges' printed slopes needn't be a level's. The values hold only for the printed form and its copies under the host's symmetry. Any form on an unlike site or along an unlike bond wasn't strained, though it can lie close in energy and have slopes of the other sign.", "notes": ["All the methods share a supercell and k-point that needn't have the host's symmetry. Where an unpaired electron has nearly equal orbitals to choose from, that can pick one or turn the dipole."], "host_crystal": {"space_group": "P4_2/mnm", "a_b_c_Å": {"HSE06": [4.755, 4.755, 3.188], "DD-r²SCAN": [4.721, 4.721, 3.172], "r²SCAN": [4.76, 4.76, 3.201]}, "volume_per_atom_Å3": {"HSE06": 12.01, "DD-r²SCAN": 11.78, "r²SCAN": 12.08}, "bulk_modulus_GPa": {"HSE06": 206, "DD-r²SCAN": 227, "r²SCAN": 203}, "elastic_constants_in_HSE06_GPa": {"C11": 259, "C12": 173, "C13": 155, "C33": 454, "C44": 101, "C66": 206}, "band_gap_eV": {"HSE06": 2.94, "DD-r²SCAN": 4.32, "r²SCAN": 1.78}, "gap_under_pressure_meV_per_GPa": {"HSE06": 55.0, "DD-r²SCAN": 53.7, "r²SCAN": 53.5, "G₀W₀": 69.0}, "dipole_to_add_per_unit_charge_for_the_conduction_band_in_HSE06_eV": [10.5, 10.5, 15.2, 0.0, 0.0, 0.0]}, "states": [{"charge": 2, "net_spin_μB": 0, "structure_in_HSE06": {"point_group_within_0.1_Å": "1", "in_words": "One O lies between the sites, with 2 O at 1.42 to 1.43 Å. The host's other largest moves are Sn by 0.41 Å and O by 0.35 Å.", "nearest_atoms_Å": ["O 0.00 0.00 0.00", "O -0.99 -0.87 -0.52", "O -0.63 1.13 0.59", "Sn -2.37 -0.14 0.99"]}, "Bader_charges_and_volumes_in_HSE06": "O -0.08 e and 7.9 Å³; the perfect host's O -1.32 e and 13.1 Å³; the perfect host's Sn +2.64 e and 9.8 Å³", "elastic_dipole_eV": {"HSE06": [11.8, 9.1, 10.3, -2.8, -1.9, 0.1], "DD-r²SCAN": [11.9, 8.9, 10.4, -3.1, -2.2, 0.2], "r²SCAN": [11.1, 8.5, 9.9, -2.9, -2.0, 0.1]}, "relaxation_volume_Å3": {"HSE06": 8.1, "DD-r²SCAN": 7.3, "r²SCAN": 7.7}, "relaxation_volume_with_the_Fermi_level_at_the_conduction_band_Å3": {"HSE06": 25.7, "DD-r²SCAN": 24.5, "r²SCAN": 24.9}, "slopes_of_the_formation_energy": {"meV_per_%_of_biaxial_strain": {"(0 0 1)": {"HSE06": -138, "DD-r²SCAN": -136, "r²SCAN": -126}}, "meV_per_%_of_strain_under_uniaxial_stress": {"[1 0 0]": {"HSE06": -51, "DD-r²SCAN": -51, "r²SCAN": -46}, "[0 1 0]": {"HSE06": -7, "DD-r²SCAN": -3, "r²SCAN": -4}}}}, {"charge": 1, "net_spin_μB": 1, "structure_in_HSE06": {"point_group_within_0.04_Å": "1", "in_words": "One O has 1 O at 1.29 Å and 1 Sn at 2.11 Å, and lies 0.64 Å from a site of O, which in the perfect crystal has 3 neighbours at a mean 2.06 Å. One O has 1 O at 1.29 Å and 1 Sn at 2.10 Å, and lies 0.69 Å from a site of O, which in the perfect crystal has 3 neighbours at a mean 2.06 Å. The host's other largest moves are Sn by 0.31 Å and Sn by 0.31 Å. The largest moments, in μB, are 0.45 on O and 0.44 on O.", "nearest_atoms_Å": ["O -0.24 0.23 0.56", "O 0.24 -0.23 -0.56", "Sn 1.21 1.22 -1.72", "Sn 1.17 1.24 1.75", "Sn -1.58 -1.55 0.02"]}, "Bader_charges_and_volumes_in_HSE06": "O -0.40 e and 9.5 Å³; O -0.39 e and 9.5 Å³", "elastic_dipole_eV": {"HSE06": [11.1, 10.9, 13.8, 1.8, -2.2, 13.6], "DD-r²SCAN": [11.1, 10.9, 14.2, 2.2, -2.5, 13.8], "r²SCAN": [10.3, 10.1, 13.3, 1.9, -2.2, 12.7]}, "relaxation_volume_Å3": {"HSE06": 8.9, "DD-r²SCAN": 8.2, "r²SCAN": 8.5}, "relaxation_volume_with_the_Fermi_level_at_the_conduction_band_Å3": {"HSE06": 17.7, "DD-r²SCAN": 16.8, "r²SCAN": 17.0}, "slopes_of_the_formation_energy": {"meV_per_%_of_biaxial_strain": {"(0 0 1)": {"HSE06": -126, "DD-r²SCAN": -122, "r²SCAN": -111}}, "meV_per_%_of_strain_under_uniaxial_stress": {"[1 0 0]": {"HSE06": -28, "DD-r²SCAN": -26, "r²SCAN": -24}, "[0 1 0]": {"HSE06": -24, "DD-r²SCAN": -23, "r²SCAN": -20}}}}, {"charge": 0, "net_spin_μB": 0, "structure_in_HSE06": {"point_group_within_0.1_Å": "2", "in_words": "One O has 1 O at 1.45 Å, 1 Sn at 2.03 Å and 1 Sn at 2.19 Å, and lies 0.73 Å from a site of O, which in the perfect crystal has 3 neighbours at a mean 2.06 Å. One O has 1 O at 1.45 Å, 1 Sn at 2.03 Å and 1 Sn at 2.20 Å, and lies 0.74 Å from a site of O, which in the perfect crystal has 3 neighbours at a mean 2.06 Å.", "nearest_atoms_Å": ["O -0.40 0.40 0.46", "O 0.40 -0.40 -0.46", "Sn 1.09 1.06 -1.69", "Sn 1.05 1.10 1.69", "Sn -1.47 -1.46 0.00"]}, "Bader_charges_and_volumes_in_HSE06": "O -0.72 e and 10.0 Å³; O -0.72 e and 10.1 Å³", "elastic_dipole_eV": {"HSE06": [6.9, 6.9, 12.6, 2.7, -2.7, 5.2], "DD-r²SCAN": [7.0, 7.0, 13.0, 2.9, -2.9, 5.3], "r²SCAN": [6.5, 6.5, 12.1, 2.7, -2.7, 4.8]}, "relaxation_volume_Å3": {"HSE06": 6.1, "DD-r²SCAN": 5.7, "r²SCAN": 5.9}, "slopes_of_the_formation_energy": {"meV_per_%_of_biaxial_strain": {"(0 0 1)": {"HSE06": -53, "DD-r²SCAN": -50, "r²SCAN": -47}}, "meV_per_%_of_strain_under_uniaxial_stress": {"[1 0 0], [0 1 0]": {"HSE06": -11, "DD-r²SCAN": -10, "r²SCAN": -9}}}}], "levels": [{"transition": "(+2/+1)", "notes": ["In r²SCAN it lies outside the gap."], "above_the_valence_band_eV": {"HSE06": 0.35, "DD-r²SCAN": 0.7, "r²SCAN": -0.64}, "growth_of_its_distance_from_the_valence_band_meV_per_GPa": {"HSE06": 5, "DD-r²SCAN": 5, "r²SCAN": 5}, "growth_of_its_distance_from_the_conduction_band_meV_per_GPa": {"HSE06": 50, "DD-r²SCAN": 48, "r²SCAN": 49}}, {"transition": "(+1/0)", "notes": ["In r²SCAN it lies outside the gap."], "above_the_valence_band_eV": {"HSE06": 0.91, "DD-r²SCAN": 1.39, "r²SCAN": 0.0}, "growth_of_its_distance_from_the_valence_band_meV_per_GPa": {"HSE06": -17, "DD-r²SCAN": -15, "r²SCAN": -16}, "growth_of_its_distance_from_the_conduction_band_meV_per_GPa": {"HSE06": 72, "DD-r²SCAN": 69, "r²SCAN": 69}}], "agreement_of_the_methods": "Each of the defect's volumes and slopes has 3 methods. Of the 16 that aren't close to zero, they agree on every sign, and their range is a median 9% of the largest size. They agree on the order of the charges' volumes.", "series_in_HSE06": {"hydrostatic_pressure": {"volume_change_%": [-1.5, 0.0, 1.5], "pressure_GPa": [3.22, 0.0, -2.96], "band_gap_eV": [3.117, 2.944, 2.778], "charge_+2": {"change_in_formation_energy_meV": [155, 0, -160], "the_same_at_the_conduction_band_meV": [500, 0, -492], "mean_distance_from_O_to_its_2_nearest_O_Å": [1.422, 1.422, 1.422]}, "charge_+1": {"change_in_formation_energy_meV": [171, 0, -173], "the_same_at_the_conduction_band_meV": [344, 0, -339], "mean_distance_from_O_to_its_1_nearest_O_Å": [1.297, 1.295, 1.293]}, "charge_0": {"change_in_formation_energy_meV": [119, 0, -118], "mean_distance_from_O_to_its_1_nearest_O_Å": [1.454, 1.453, 1.451]}, "(+2/+1)_above_the_valence_band_eV": [0.367, 0.35, 0.337], "(+1/0)_above_the_valence_band_eV": [0.861, 0.914, 0.968]}, "biaxial_strain_on_(0 0 1)": {"strain_%": [-2.0, -1.0, 0.0, 1.0, 2.0], "stress_GPa": [-6.99, -3.38, 0.0, 3.14, 6.02], "volume_change_per_unit_strain": 1.32, "band_gap_eV": [3.184, 3.058, 2.944, 2.844, 2.76], "rise_of_the_valence_top_beyond_its_mean_slope_meV": [-8, -2, 0, -2, -9], "charge_+2": {"change_in_formation_energy_meV": [254, 134, 0, -148, -310], "the_same_at_the_conduction_band_meV": [733, 362, 0, -348, -678], "mean_distance_from_O_to_its_2_nearest_O_Å": [1.421, 1.422, 1.422, 1.423, 1.423]}, "charge_+1": {"change_in_formation_energy_meV": [242, 124, 0, -128, -258], "the_same_at_the_conduction_band_meV": [482, 238, 0, -228, -442], "mean_distance_from_O_to_its_1_nearest_O_Å": [1.298, 1.296, 1.295, 1.293, 1.292]}, "charge_0": {"change_in_formation_energy_meV": [108, 54, 0, -52, -101], "mean_distance_from_O_to_its_1_nearest_O_Å": [1.454, 1.453, 1.453, 1.452, 1.452]}, "(+2/+1)_above_the_valence_band_eV": [0.338, 0.34, 0.35, 0.37, 0.402], "(+1/0)_above_the_valence_band_eV": [0.78, 0.843, 0.914, 0.99, 1.071]}, "uniaxial_stress_along_[1 0 0]_unless_another_is_named": {"strain_%": [-1.0, 0.0, 1.0], "stress_GPa": [-1.34, 0.0, 1.36], "volume_change_per_unit_strain": 0.27, "band_gap_eV": [2.968, 2.944, 2.923], "charge_+2": {"direction": ["[0 1 0]", null, "[1 0 0]"], "change_in_formation_energy_meV": [4, 0, -55], "the_same_at_the_conduction_band_meV": [51, 0, -98], "mean_distance_from_O_to_its_2_nearest_O_Å": [1.422, 1.422, 1.422]}, "charge_+1": {"direction": ["[0 1 0]", null, "[1 0 0]"], "change_in_formation_energy_meV": [20, 0, -33], "the_same_at_the_conduction_band_meV": [44, 0, -54], "mean_distance_from_O_to_its_1_nearest_O_Å": [1.295, 1.295, 1.294]}, "charge_0": {"change_in_formation_energy_meV": [11, 0, -11], "mean_distance_from_O_to_its_1_nearest_O_Å": [1.453, 1.453, 1.453]}, "(+2/+1)_above_the_valence_band_eV": [0.366, 0.35, 0.373], "(+1/0)_above_the_valence_band_eV": [0.905, 0.914, 0.936]}}, "run_times": ["HSE06 relaxation and search for lower states of the perfect supercell, in the DFT code (120 atoms): 27 s on one H200.", "HSE06 relaxation and search for lower states, in the DFT code, 3 runs (121 atoms): 28 to 35 s each on one H200.", "HSE06 relaxations and searches for lower states under strain of the perfect supercell, in the DFT code, 3 runs (120 atoms): 38 to 43 s each on one H200.", "HSE06 relaxations and searches for lower states under strain of the perfect supercell, in the DFT code (120 atoms): 67 s on one H100.", "HSE06 relaxations and searches for lower states under strain, in the DFT code, 3 runs (121 atoms): 172 to 184 s each on one H200.", "DD-r²SCAN relaxation and search for lower states of the perfect supercell, in the DFT code (120 atoms): 31 s on one H200.", "DD-r²SCAN relaxation and search for lower states, in the DFT code, 3 runs (121 atoms): 31 to 43 s each on one H200.", "r²SCAN relaxation and search for lower states of the perfect supercell, in the DFT code (120 atoms): 69 s on 8 vCPUs (AMD EPYC).", "r²SCAN relaxation and search for lower states, in the DFT code, 3 runs (121 atoms): 130 to 255 s each on 8 vCPUs (AMD EPYC)."]}